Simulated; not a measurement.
{"material": "Cmc2₁ Al₄CO₄(010) on P6₃/mmc WS₂(0001)", "family": "junctions of semiconductors and insulators", "design": {"substrate": "WS2", "film": "Al4CO4", "fit": 1}, "method": "One abrupt interface between two stoichiometric slabs in vacuum, at 0 K, with the film strained to the substrate. Indices are on the axes of each space group's standard setting. Each crystal was relaxed beforehand in r²SCAN+rVV10 in VASP. The learned potential PET-MAD ranked its faces and endings, and with D3 chose the arrangement, and but for magnetic metals and some other magnets set the film's thinning and inner displacements and each slab's far face, which DFT holds as they are. r²SCAN+rVV10 in our DFT code (PAW, 480 eV, dipole correction) relaxed up to 6 Å on each side of the interface, and the same atoms of each slab alone, for up to three pairs of endings. The values are those of the pair with the highest work of separation less the cost of its two cuts, which is the potential's less what the bare slabs gain in DFT. Band edges are those of the unstrained bulk crystals in HSE06, plus any spin–orbit shift from r²SCAN in VASP, lined up by the atoms' potentials in each slab's middle, and followed to the interface along any field there.", "check_against_measurements": {"summary": "The valence offsets were compared with published measurements on 103 pairs, whatever face was measured, and the conduction offsets on 40, many of them derived from measured gaps. They were 0.91 and 0.93 eV off (root mean square). Half of the valence offsets were within 0.38 eV, but 19 missed by over 1 eV, and the worst by 3.9 eV. Sorted afterwards, those with a face that is said to be made neutral by a partly filled plane, or with a warning of a field, did no better than predicting no change, and those with a gap of over 6 eV were about 1.2 eV off. The work and the dipole are unchecked. About a fifth of the library was added after this comparison: most of its magnets, ordered alloys and semimetals, every crystal of over 24 atoms, and those with Pr, Nd or a noble gas.", "properties": {"valence offset": {"bar": "missed, with a mean error in a change of 0.92 eV, against a bar of 0.35 and 1.76 for predicting no change", "least_change_taken_as_resolved": "0.95 eV"}, "conduction offset": {"bar": "missed, with a mean error in a change of 0.70 eV, against a bar of 0.35 and 1.42 for predicting no change", "least_change_taken_as_resolved": "0.95 eV"}}}, "warnings": ["Nothing tests how far the two crystals would react in time, or whether this interface could be grown. Other faces, endings or oxygen contents can give very different values."], "caution": "Some of these results are doubtful; see the notes after them.", "substrate": {"formula": "WS2", "space_group": "P6_3/mmc", "lattice_lengths_A": [3.167, 3.167, 12.419], "face": "(0001)", "cells_in_the_ending": 1, "outer_planes_before_relaxing": "S, W at 1.6 Å", "on_the_relaxed_bare_face": "each element's outermost atom lies at a depth of 0.0 Å for S and 1.6 Å for W", "hse06_gap_eV": 1.5, "r2scan_rvv10_gap_without_spin_orbit_coupling_eV": 1.11, "spin_orbit_coupling_included": true, "bare_ionisation_energy_eV": 5.45, "bare_electron_affinity_eV": 3.95}, "film": {"formula": "Al4CO4", "space_group": "Cmc2_1", "lattice_lengths_A": [5.732, 8.5, 9.073], "face": "(010)", "cells_in_the_ending": 1, "outer_planes_before_relaxing": "O, Al₂C at 1.1 Å, Al at 1.7 Å, AlO₃ at 2.1 Å", "on_the_relaxed_bare_face": "each element's outermost atom lies at a depth of 0.0 Å for O, 0.5 Å for C and 0.7 Å for Al", "note": "The lattice lengths are the unstrained crystal's, and the bare levels the strained film's.", "hse06_gap_eV": 5.21, "r2scan_rvv10_gap_without_spin_orbit_coupling_eV": 4.27, "spin_orbit_coupling_included": false, "bare_ionisation_energy_eV": 8.31, "bare_electron_affinity_eV": 3.1}, "fit": "1 cell of Al₄CO₄(010) on 6 of WS₂(0001), with [100] along [1-100], in 52.1 Å² and 162 atoms; the film is strained by +4.7% and −4.3% in the plane and −0.1% along its normal", "values": {"valence_offset_eV": -2.93, "conduction_offset_eV": 0.77, "work_of_separation_J_per_m2": 0.23, "shortest_distance_across_A": 2.99, "interface_dipole_eV": -0.07, "alignment": "straddling (type I), with the lower conduction edge in WS₂ and the higher valence edge in WS₂"}, "standard_errors": {}, "definitions": {"valence_offset_eV": "The film's valence edge less the substrate's.", "conduction_offset_eV": "The film's conduction edge less the substrate's.", "work_of_separation_J_per_m2": "The energy to part the interface into two relaxed slabs, with the film still strained.", "shortest_distance_across_A": "The shortest distance between an atom of the substrate and one of the film.", "interface_dipole_eV": "How far joining raises the film's levels against the substrate's, from where a common vacuum level puts them."}, "search": ["the learned potential PET-MAD, with D3's dispersion, relaxed 32 placings, and has a work of separation of 0.27 J/m² for this one", "WS₂ ends, before relaxing and in one cell of its face, in S, W at 1.6 Å", "Al₄CO₄ ends, before relaxing and in one cell of its face, in O, Al₂C at 1.1 Å, Al at 1.7 Å, AlO₃ at 2.1 Å"], "other_endings": [], "bonding": "shortest distance across 2.99 Å (O–S, the film's atom first); contacts within 1.17 times their covalent radii and 0.7 Å of both atoms' shortest: none", "structure": {"cell_A": [[0.0, 5.486, 0.0], [-9.502, 0.0, 0.0], [0.0, 0.0, 60.48]], "symbols": "S W S S W S S W S S W S S W S S W S S W S S W S S W S S W S S W S S W S S W S S W S S W S S W S S W S S W S S W S S W S S W S S W S S W S S W S O C Al Al Al O O Al O O Al O O Al Al Al O C C O Al Al Al O O Al O O Al O O Al Al Al O C C O Al Al Al O O Al O O Al O O Al Al Al O C C O Al Al Al O O Al O O Al O O Al Al Al O C C O Al Al Al O O Al O O Al O O Al Al Al C O", "substrate_atoms": 72, "positions_from_the_learned_potential_A": [[-4.75, 0.91, 7.54], [-6.34, 1.83, 9.1], [-4.75, 0.91, 10.67], [-6.33, 1.83, 13.72], [-4.75, 0.91, 15.28], [-6.33, 1.83, 16.84], [-4.75, 0.91, 19.93], [-6.33, 1.83, 21.49], [-4.75, 0.91, 23.05], [-7.91, 2.73, 26.06], [-6.32, 1.82, 27.62], [-7.9, 2.72, 29.17], [-6.33, 3.66, 7.54], [-7.92, 4.57, 9.1], [-6.33, 3.66, 10.67], [-7.92, 4.57, 13.72], [-6.33, 3.66, 15.28], [-7.92, 4.57, 16.84], [-6.33, 3.66, 19.93], [-7.92, 4.57, 21.49], [-6.33, 3.66, 23.05], [-9.49, 5.47, 26.06], [-7.91, 4.56, 27.62], [-9.49, 5.48, 29.18], [-1.58, 0.91, 7.54], [-3.17, 1.83, 9.1], [-1.58, 0.91, 10.67], [-3.17, 1.83, 13.72], [-1.58, 0.91, 15.28], [-3.17, 1.83, 16.84], [-1.58, 0.91, 19.93], [-3.17, 1.83, 21.49], [-1.58, 0.91, 23.05], [-4.74, 2.74, 26.06], [-3.16, 1.82, 27.63], [-4.74, 2.74, 29.18], [-3.17, 3.66, 7.54], [-4.75, 4.57, 9.1], [-3.17, 3.66, 10.67], [-4.75, 4.57, 13.72], [-3.17, 3.66, 15.28], [-4.75, 4.57, 16.84], [-3.17, 3.66, 19.93], [-4.75, 4.57, 21.49], [-3.17, 3.66, 23.05], [-6.32, 5.47, 26.06], [-4.74, 4.56, 27.62], [-6.33, 5.47, 29.18], [-7.92, 0.91, 7.54], [-0.0, 1.83, 9.1], [-7.92, 0.91, 10.67], [-0.0, 1.83, 13.72], [-7.92, 0.91, 15.28], [-0.0, 1.83, 16.84], [-7.92, 0.91, 19.93], [-0.0, 1.83, 21.49], [-7.92, 0.91, 23.05], [-1.58, 2.74, 26.06], [-9.5, 1.82, 27.61], [-1.57, 2.74, 29.19], [-9.5, 3.66, 7.54], [-1.58, 4.57, 9.1], [-9.5, 3.66, 10.67], [-1.58, 4.57, 13.72], [-0.0, 3.66, 15.28], [-1.58, 4.57, 16.84], [-0.0, 3.66, 19.93], [-1.58, 4.57, 21.49], [-0.0, 3.66, 23.05], [-3.16, 5.48, 26.06], [-1.58, 4.57, 27.63], [-3.16, 5.48, 29.2], [-3.22, 4.33, 52.94], [-1.1, 1.58, 52.45], [-2.18, 3.03, 52.12], [-2.18, 0.12, 52.1], [-4.49, 4.32, 51.52], [-3.69, 2.87, 51.06], [-3.67, 0.26, 51.01], [-9.25, 1.58, 51.21], [-1.25, 4.32, 51.24], [-6.04, 4.33, 50.6], [-4.03, 1.58, 49.99], [-8.48, 0.25, 50.31], [-8.48, 2.91, 50.3], [-0.09, 4.33, 49.94], [-6.83, 0.12, 49.52], [-6.83, 3.05, 49.52], [-2.56, 1.59, 48.97], [-5.71, 1.59, 49.06], [-0.86, 4.33, 48.15], [-7.34, 4.33, 48.31], [-2.02, 0.3, 47.82], [-2.01, 2.87, 47.82], [-4.76, 1.59, 47.34], [-3.66, 0.18, 47.03], [-3.64, 2.98, 47.02], [-8.74, 4.33, 47.06], [-1.19, 1.58, 46.92], [-5.94, 1.59, 46.04], [-3.99, 4.33, 45.9], [-8.39, 2.98, 45.94], [-8.41, 0.18, 45.93], [-0.01, 1.59, 45.62], [-6.77, 2.87, 45.12], [-6.78, 0.31, 45.12], [-2.54, 4.34, 44.81], [-5.62, 4.33, 44.83], [-0.87, 1.59, 43.88], [-7.29, 1.59, 43.91], [-2.03, 3.05, 43.59], [-2.01, 0.12, 43.59], [-4.76, 4.33, 43.1], [-3.66, 2.93, 42.79], [-3.64, 0.23, 42.77], [-8.74, 1.59, 42.81], [-1.19, 4.33, 42.67], [-5.94, 4.33, 41.8], [-3.99, 1.58, 41.66], [-8.39, 0.23, 41.7], [-8.41, 2.93, 41.68], [-0.01, 4.33, 41.37], [-6.77, 0.12, 40.88], [-6.78, 3.05, 40.87], [-2.54, 1.59, 40.56], [-5.62, 1.59, 40.58], [-0.87, 4.33, 39.64], [-7.29, 4.34, 39.66], [-2.03, 0.31, 39.35], [-2.01, 2.86, 39.34], [-4.76, 1.59, 38.85], [-3.66, 0.18, 38.54], [-3.64, 2.98, 38.52], [-8.74, 4.33, 38.56], [-1.19, 1.58, 38.43], [-5.94, 1.59, 37.55], [-3.99, 4.33, 37.41], [-8.39, 2.98, 37.45], [-8.41, 0.18, 37.43], [-0.03, 1.59, 37.14], [-6.77, 2.86, 36.63], [-6.77, 0.29, 36.66], [-2.59, 4.4, 36.17], [-5.61, 4.32, 36.32], [-0.96, 1.67, 35.42], [-7.31, 1.55, 35.49], [-2.07, 3.14, 34.95], [-2.08, 0.21, 34.97], [-4.83, 4.43, 34.53], [-3.71, 3.02, 34.14], [-3.72, 0.37, 34.2], [-8.78, 1.74, 34.49], [-1.29, 4.44, 33.9], [-5.99, 4.55, 33.24], [-4.48, 1.68, 33.27], [-8.57, 0.61, 33.2], [-8.33, 3.23, 33.76], [-9.24, 4.5, 32.99], [-6.97, 0.29, 32.3], [-6.93, 3.2, 32.52], [-5.87, 1.76, 32.08], [-7.98, 4.38, 31.63]], "relaxed_positions_A": [[-4.75, 0.91, 7.54], [-6.34, 1.83, 9.1], [-4.75, 0.91, 10.67], [-6.33, 1.83, 13.72], [-4.75, 0.91, 15.28], [-6.33, 1.83, 16.84], [-4.75, 0.91, 19.93], [-6.33, 1.83, 21.49], [-4.75, 0.91, 23.05], [-7.91, 2.72, 26.11], [-6.32, 1.8, 27.67], [-7.91, 2.7, 29.23], [-6.33, 3.66, 7.54], [-7.92, 4.57, 9.1], [-6.33, 3.66, 10.67], [-7.92, 4.57, 13.72], [-6.33, 3.66, 15.28], [-7.92, 4.57, 16.84], [-6.33, 3.66, 19.93], [-7.92, 4.57, 21.49], [-6.33, 3.66, 23.05], [-9.5, 5.46, 26.12], [-7.92, 4.54, 27.68], [-9.5, 5.46, 29.24], [-1.58, 0.91, 7.54], [-3.17, 1.83, 9.1], [-1.58, 0.91, 10.67], [-3.17, 1.83, 13.72], [-1.58, 0.91, 15.28], [-3.17, 1.83, 16.84], [-1.58, 0.91, 19.93], [-3.17, 1.83, 21.49], [-1.58, 0.91, 23.05], [-4.74, 2.72, 26.11], [-3.16, 1.81, 27.68], [-4.75, 2.72, 29.24], [-3.17, 3.66, 7.54], [-4.75, 4.57, 9.1], [-3.17, 3.66, 10.67], [-4.75, 4.57, 13.72], [-3.17, 3.66, 15.28], [-4.75, 4.57, 16.84], [-3.17, 3.66, 19.93], [-4.75, 4.57, 21.49], [-3.17, 3.66, 23.05], [-6.33, 5.46, 26.11], [-4.74, 4.54, 27.67], [-6.33, 5.46, 29.23], [-7.92, 0.91, 7.54], [-0.0, 1.83, 9.1], [-7.92, 0.91, 10.67], [0.0, 1.83, 13.72], [-7.92, 0.91, 15.28], [0.0, 1.83, 16.84], [-7.92, 0.91, 19.93], [0.0, 1.83, 21.49], [-7.92, 0.91, 23.05], [-1.58, 2.72, 26.12], [-9.5, 1.8, 27.67], [-1.57, 2.72, 29.25], [-9.5, 3.66, 7.54], [-1.58, 4.57, 9.1], [-9.5, 3.66, 10.67], [-1.58, 4.57, 13.72], [0.0, 3.66, 15.28], [-1.58, 4.57, 16.84], [0.0, 3.66, 19.93], [-1.58, 4.57, 21.49], [0.0, 3.66, 23.05], [-3.16, 5.47, 26.12], [-1.58, 4.55, 27.68], [-3.17, 5.46, 29.25], [-3.21, 4.35, 53.01], [-1.09, 1.6, 52.52], [-2.18, 3.05, 52.19], [-2.17, 0.14, 52.18], [-4.48, 4.34, 51.59], [-3.69, 2.89, 51.14], [-3.67, 0.28, 51.09], [-9.24, 1.6, 51.29], [-1.25, 4.34, 51.32], [-6.03, 4.35, 50.67], [-4.02, 1.6, 50.06], [-8.47, 0.27, 50.38], [-8.47, 2.93, 50.38], [-0.08, 4.35, 50.02], [-6.82, 0.14, 49.6], [-6.82, 3.07, 49.59], [-2.55, 1.61, 49.05], [-5.71, 1.61, 49.13], [-0.85, 4.35, 48.23], [-7.33, 4.35, 48.38], [-2.01, 0.32, 47.9], [-2.0, 2.89, 47.9], [-4.76, 1.61, 47.42], [-3.65, 0.2, 47.11], [-3.63, 3.0, 47.09], [-8.73, 4.35, 47.13], [-1.18, 1.6, 46.99], [-5.93, 1.6, 46.12], [-3.98, 4.35, 45.98], [-8.39, 3.0, 46.02], [-8.41, 0.2, 46.0], [-0.01, 1.61, 45.69], [-6.76, 2.89, 45.2], [-6.78, 0.33, 45.19], [-2.54, 4.36, 44.88], [-5.61, 4.35, 44.9], [-0.86, 1.61, 43.96], [-7.28, 1.61, 43.98], [-2.02, 3.07, 43.67], [-2.01, 0.14, 43.67], [-4.76, 4.35, 43.17], [-3.65, 2.95, 42.86], [-3.63, 0.25, 42.84], [-8.73, 1.61, 42.88], [-1.18, 4.35, 42.75], [-5.93, 4.35, 41.87], [-3.98, 1.6, 41.73], [-8.39, 0.25, 41.77], [-8.41, 2.95, 41.75], [-0.01, 4.35, 41.44], [-6.76, 0.14, 40.95], [-6.78, 3.07, 40.95], [-2.54, 1.61, 40.63], [-5.61, 1.61, 40.66], [-0.86, 4.35, 39.71], [-7.28, 4.36, 39.73], [-2.02, 0.33, 39.42], [-2.01, 2.88, 39.42], [-4.76, 1.61, 38.92], [-3.65, 0.2, 38.61], [-3.63, 3.0, 38.6], [-8.73, 4.35, 38.64], [-1.18, 1.6, 38.5], [-5.93, 1.6, 37.62], [-3.98, 4.35, 37.48], [-8.39, 3.0, 37.52], [-8.41, 0.2, 37.51], [-0.02, 1.61, 37.2], [-6.76, 2.88, 36.7], [-6.77, 0.31, 36.73], [-2.58, 4.42, 36.24], [-5.6, 4.34, 36.38], [-0.96, 1.69, 35.49], [-7.32, 1.57, 35.57], [-2.06, 3.16, 35.01], [-2.08, 0.22, 35.03], [-4.82, 4.45, 34.6], [-3.7, 3.05, 34.2], [-3.71, 0.38, 34.26], [-8.78, 1.76, 34.56], [-1.29, 4.45, 33.94], [-6.0, 4.57, 33.32], [-4.49, 1.7, 33.35], [-8.56, 0.62, 33.29], [-8.33, 3.24, 33.8], [-9.23, 4.52, 33.06], [-6.96, 0.31, 32.39], [-6.92, 3.22, 32.58], [-5.86, 1.78, 32.14], [-7.98, 4.41, 31.69]], "largest_force_eV_per_A": 0.017}, "notes_on_the_results": {"warnings": ["The joined cell has rearranged, moving an atom of S in WS₂ by 1.8 Å, and another search could end elsewhere.", "Alone, the slab of WS₂ has rearranged, moving an atom of W by 1.8 Å, much as in the joined cell. Its bare levels are that slab's, and the work is measured against it."]}, "run_times": ["structure search with the learned potential PET-MAD and D3 (162 atoms): 265 s on 16 vCPUs (Intel Xeon).", "r²SCAN+rVV10 potentials and edges of a bulk crystal in our DFT code, 2 runs (6 to 18 atoms): 7 s each on 16 vCPUs (AMD EPYC).", "HSE06 band edges of a bulk crystal in our DFT code, 2 runs (6 to 18 atoms): 10 s each on 16 vCPUs (AMD EPYC).", "r²SCAN+rVV10 relaxation of a slab in our DFT code, 3 runs (72 to 162 atoms): 48 to 472 s each on 16 vCPUs (AMD EPYC, Intel Xeon).", "r²SCAN+rVV10 single point of a slab in our DFT code, 3 runs (72 to 162 atoms): 26 to 146 s each on 16 vCPUs (AMD EPYC, Intel Xeon)."]}